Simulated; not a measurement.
{"material": "P6₃mc ZnS(10-10) [4H polytype] on P-3m1 SnS₂(0001)", "family": "junctions of semiconductors and insulators", "design": {"substrate": "SnS2", "film": "ZnS P6_3mc", "fit": 1}, "method": "One abrupt interface between two stoichiometric slabs in vacuum, at 0 K, with the film strained to the substrate. Indices are on the axes of each space group's standard setting. Each crystal was relaxed beforehand in r²SCAN+rVV10 in VASP. The learned potential PET-MAD ranked its faces and endings, and with D3 chose the arrangement, and but for magnetic metals and some other magnets set the film's thinning and inner displacements and each slab's far face, which DFT holds as they are. r²SCAN+rVV10 in our DFT code (PAW, 480 eV, dipole correction) relaxed up to 6 Å on each side of the interface, and the same atoms of each slab alone, for up to three pairs of endings. The values are those of the pair with the highest work of separation less the cost of its two cuts, which is the potential's less what the bare slabs gain in DFT. Band edges are those of the unstrained bulk crystals in HSE06, plus any spin–orbit shift from r²SCAN in VASP, lined up by the atoms' potentials in each slab's middle, and followed to the interface along any field there.", "check_against_measurements": {"summary": "The valence offsets were compared with published measurements on 103 pairs, whatever face was measured, and the conduction offsets on 40, many of them derived from measured gaps. They were 0.91 and 0.93 eV off (root mean square). Half of the valence offsets were within 0.38 eV, but 19 missed by over 1 eV, and the worst by 3.9 eV. Sorted afterwards, those with a face that is said to be made neutral by a partly filled plane, or with a warning of a field, did no better than predicting no change, and those with a gap of over 6 eV were about 1.2 eV off. The work and the dipole are unchecked. About a fifth of the library was added after this comparison: most of its magnets, ordered alloys and semimetals, every crystal of over 24 atoms, and those with Pr, Nd or a noble gas.", "properties": {"valence offset": {"bar": "missed, with a mean error in a change of 0.92 eV, against a bar of 0.35 and 1.76 for predicting no change", "least_change_taken_as_resolved": "0.95 eV"}, "conduction offset": {"bar": "missed, with a mean error in a change of 0.70 eV, against a bar of 0.35 and 1.42 for predicting no change", "least_change_taken_as_resolved": "0.95 eV"}}}, "warnings": ["Nothing tests how far the two crystals would react in time, or whether this interface could be grown. Other faces, endings or oxygen contents can give very different values."], "substrate": {"formula": "SnS2", "space_group": "P-3m1", "lattice_lengths_A": [3.664, 3.664, 5.928], "face": "(0001)", "cells_in_the_ending": 1, "outer_planes_before_relaxing": "S, Sn at 1.5 Å, S at 2.9 Å", "on_the_relaxed_bare_face": "each element's outermost atom lies at a depth of 0.0 Å for S and 1.5 Å for Sn", "hse06_gap_eV": 2.28, "r2scan_rvv10_gap_without_spin_orbit_coupling_eV": 1.69, "spin_orbit_coupling_included": true, "bare_ionisation_energy_eV": 7.31, "bare_electron_affinity_eV": 5.03}, "film": {"formula": "ZnS", "space_group": "P6_3mc", "lattice_lengths_A": [3.796, 3.796, 12.425], "face": "(10-10)", "cells_in_the_ending": 1, "outer_planes_before_relaxing": "ZnS, Zn₂S₂ at 1.1 Å, ZnS at 2.2 Å", "on_the_relaxed_bare_face": "each element's outermost atom lies at a depth of 0.0 Å for S and 0.7 Å for Zn", "note": "The lattice lengths are the unstrained crystal's, and the bare levels the strained film's.", "hse06_gap_eV": 3.44, "r2scan_rvv10_gap_without_spin_orbit_coupling_eV": 2.73, "spin_orbit_coupling_included": true, "bare_ionisation_energy_eV": 6.86, "bare_electron_affinity_eV": 3.42}, "fit": "1 cell of ZnS(10-10) on 4 of SnS₂(0001), with [1-210] along [11-20], in 46.5 Å² and 96 atoms; the film is strained by +2.1% and −3.5% in the plane and +0.9% along its normal", "values": {"valence_offset_eV": 0.98, "conduction_offset_eV": 2.14, "work_of_separation_J_per_m2": 0.29, "shortest_distance_across_A": 2.53, "interface_dipole_eV": 0.53, "alignment": "staggered (type II), with the lower conduction edge in SnS₂ and the higher valence edge in ZnS"}, "standard_errors": {}, "definitions": {"valence_offset_eV": "The film's valence edge less the substrate's.", "conduction_offset_eV": "The film's conduction edge less the substrate's.", "work_of_separation_J_per_m2": "The energy to part the interface into two relaxed slabs, with the film still strained.", "shortest_distance_across_A": "The shortest distance between an atom of the substrate and one of the film.", "interface_dipole_eV": "How far joining raises the film's levels against the substrate's, from where a common vacuum level puts them."}, "search": ["the learned potential PET-MAD, with D3's dispersion, relaxed 32 placings, and has a work of separation of 0.38 J/m² for this one", "SnS₂ ends, before relaxing and in one cell of its face, in S, Sn at 1.5 Å, S at 2.9 Å", "ZnS ends, before relaxing and in one cell of its face, in ZnS, Zn₂S₂ at 1.1 Å, ZnS at 2.2 Å", "this ZnS is the 4H polytype, with four planes of anions to a repeat"], "other_endings": [], "bonding": "shortest distance across 2.53 Å (Zn–S, the film's atom first); contacts within 1.17 times their covalent radii and 0.7 Å of both atoms' shortest: Zn–S 2.2 per nm² at 2.53 Å", "structure": {"cell_A": [[3.664, 0.0, 0.0], [0.0, 12.692, 0.0], [0.0, 0.0, 56.0]], "symbols": "S Sn S S Sn S S Sn S S Sn S S Sn S S Sn S S Sn S S Sn S S Sn S S Sn S S Sn S S Sn S S Sn S S Sn S S Sn S S Sn S Zn S Zn Zn S S Zn S Zn S Zn Zn S S Zn S Zn S Zn Zn S S Zn S Zn S Zn Zn S S Zn S Zn S Zn Zn S S Zn S Zn S Zn Zn S S Zn S", "substrate_atoms": 48, "positions_from_the_learned_potential_A": [[1.83, 1.06, 7.01], [0.0, 0.0, 8.47], [3.66, 2.12, 9.94], [1.83, 1.06, 12.94], [0.0, 0.0, 14.4], [0.0, 2.12, 15.86], [1.83, 1.06, 18.86], [0.0, 0.0, 20.33], [0.0, 2.12, 21.79], [1.83, 1.14, 24.7], [3.66, 0.01, 26.08], [3.66, 2.04, 27.75], [0.0, 4.23, 7.01], [1.83, 3.18, 8.47], [1.83, 5.29, 9.94], [3.66, 4.23, 12.94], [1.83, 3.17, 14.4], [1.83, 5.29, 15.86], [3.66, 4.23, 18.86], [1.83, 3.17, 20.33], [1.83, 5.29, 21.79], [3.66, 4.25, 24.94], [1.83, 3.13, 26.37], [1.82, 5.26, 27.93], [1.83, 7.41, 7.01], [0.0, 6.35, 8.47], [3.66, 8.46, 9.94], [1.83, 7.4, 12.94], [0.0, 6.35, 14.4], [0.0, 8.46, 15.86], [1.83, 7.4, 18.86], [0.0, 6.35, 20.33], [0.0, 8.46, 21.79], [1.82, 7.34, 24.94], [3.66, 6.29, 26.44], [3.66, 8.52, 27.74], [0.0, 10.58, 7.01], [1.83, 9.52, 8.47], [1.83, 11.64, 9.94], [3.66, 10.58, 12.94], [1.83, 9.52, 14.4], [1.83, 11.63, 15.86], [3.66, 10.58, 18.86], [1.83, 9.52, 20.33], [1.83, 11.63, 21.79], [3.66, 10.51, 24.66], [1.83, 9.57, 26.14], [1.83, 11.68, 27.52], [1.82, 2.86, 48.28], [1.83, 4.89, 48.99], [3.66, 5.74, 47.88], [3.65, 12.15, 47.1], [3.66, 8.03, 47.83], [3.66, 1.63, 47.69], [1.82, 8.47, 46.62], [1.82, 11.04, 46.51], [3.66, 2.52, 45.43], [3.66, 4.81, 45.58], [1.82, 5.57, 44.38], [1.83, 11.92, 44.32], [1.83, 7.91, 44.36], [1.83, 1.57, 44.38], [3.66, 8.73, 43.24], [3.66, 11.08, 43.23], [1.83, 2.39, 42.19], [1.82, 4.73, 42.2], [3.66, 5.56, 41.06], [3.66, 11.91, 41.05], [3.66, 7.9, 41.06], [3.66, 1.56, 41.05], [1.83, 8.73, 39.92], [1.83, 11.08, 39.91], [3.66, 2.39, 38.88], [3.66, 4.73, 38.89], [1.82, 5.56, 37.74], [1.83, 11.91, 37.74], [1.83, 7.9, 37.75], [1.83, 1.56, 37.74], [3.66, 8.73, 36.61], [3.66, 11.08, 36.59], [1.83, 2.39, 35.56], [1.82, 4.73, 35.57], [3.66, 5.57, 34.43], [3.66, 11.95, 34.44], [3.66, 7.91, 34.42], [3.66, 1.58, 34.43], [1.82, 8.82, 33.31], [1.83, 11.13, 33.34], [3.66, 2.21, 32.16], [3.66, 4.71, 32.24], [1.82, 5.78, 31.5], [1.83, 12.07, 31.15], [1.82, 7.98, 31.09], [1.83, 1.66, 31.0], [3.65, 9.03, 30.14], [3.66, 11.24, 30.11]], "relaxed_positions_A": [[1.83, 1.06, 7.01], [0.0, 0.0, 8.47], [3.66, 2.12, 9.94], [1.83, 1.06, 12.94], [0.0, 0.0, 14.4], [0.0, 2.12, 15.86], [1.83, 1.06, 18.86], [0.0, 0.0, 20.33], [0.0, 2.12, 21.79], [1.82, 1.16, 24.71], [3.66, 0.03, 26.11], [3.66, 2.08, 27.76], [0.0, 4.23, 7.01], [1.83, 3.18, 8.47], [1.83, 5.29, 9.94], [3.66, 4.23, 12.94], [1.83, 3.17, 14.4], [1.83, 5.29, 15.86], [3.66, 4.23, 18.86], [1.83, 3.17, 20.33], [1.83, 5.29, 21.79], [3.66, 4.27, 24.92], [1.82, 3.15, 26.37], [1.82, 5.29, 27.89], [1.83, 7.41, 7.01], [0.0, 6.35, 8.47], [3.66, 8.46, 9.94], [1.83, 7.4, 12.94], [0.0, 6.35, 14.4], [0.0, 8.46, 15.86], [1.83, 7.4, 18.86], [0.0, 6.35, 20.33], [0.0, 8.46, 21.79], [1.82, 7.38, 24.93], [3.66, 6.33, 26.41], [3.66, 8.52, 27.75], [0.0, 10.58, 7.01], [1.83, 9.52, 8.47], [1.83, 11.64, 9.94], [3.66, 10.58, 12.94], [1.83, 9.52, 14.4], [1.83, 11.63, 15.86], [3.66, 10.58, 18.86], [1.83, 9.52, 20.33], [1.83, 11.63, 21.79], [3.66, 10.52, 24.69], [1.82, 9.58, 26.2], [1.82, 11.72, 27.57], [1.82, 2.85, 48.29], [1.83, 4.88, 49.01], [3.66, 5.74, 47.9], [3.65, 12.14, 47.12], [3.66, 8.02, 47.84], [3.66, 1.62, 47.71], [1.83, 8.46, 46.64], [1.82, 11.03, 46.53], [3.66, 2.51, 45.44], [3.66, 4.8, 45.6], [1.82, 5.56, 44.4], [1.83, 11.91, 44.34], [1.83, 7.9, 44.38], [1.83, 1.56, 44.4], [3.66, 8.72, 43.25], [3.66, 11.07, 43.24], [1.83, 2.38, 42.21], [1.82, 4.72, 42.22], [3.66, 5.55, 41.07], [3.66, 11.9, 41.07], [3.66, 7.89, 41.08], [3.66, 1.55, 41.07], [1.83, 8.72, 39.94], [1.83, 11.07, 39.93], [3.66, 2.38, 38.89], [3.66, 4.72, 38.9], [1.82, 5.55, 37.76], [1.83, 11.9, 37.75], [1.83, 7.89, 37.76], [1.83, 1.55, 37.75], [3.66, 8.72, 36.62], [3.66, 11.07, 36.61], [1.83, 2.38, 35.58], [1.82, 4.72, 35.59], [3.66, 5.55, 34.46], [3.66, 11.94, 34.46], [3.66, 7.89, 34.43], [3.66, 1.58, 34.44], [1.83, 8.83, 33.35], [1.83, 11.12, 33.33], [3.66, 2.18, 32.17], [3.66, 4.68, 32.25], [1.82, 5.75, 31.54], [1.83, 12.07, 31.16], [1.82, 7.95, 31.11], [1.83, 1.65, 30.98], [3.66, 9.01, 30.23], [3.66, 11.21, 30.09]], "largest_force_eV_per_A": 0.016}, "run_times": ["structure search with the learned potential PET-MAD and D3 (96 atoms): 256 s on 16 vCPUs (AMD EPYC).", "r²SCAN+rVV10 potentials and edges of a bulk crystal in our DFT code, 2 runs (3 to 8 atoms): 4 to 7 s each on 16 vCPUs (AMD EPYC).", "HSE06 band edges of a bulk crystal in our DFT code, 2 runs (3 to 8 atoms): 7 to 20 s each on 16 vCPUs (Intel Xeon).", "r²SCAN+rVV10 relaxation of a slab in our DFT code, 3 runs (48 to 96 atoms): 17 to 109 s each on 16 vCPUs (AMD EPYC).", "r²SCAN+rVV10 single point of a slab in our DFT code, 3 runs (48 to 96 atoms): 15 to 65 s each on 16 vCPUs (AMD EPYC)."]}